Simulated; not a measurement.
{"material": "Fm-3m Al(111) on I-42m Cu₂ZnGeS₄(103)", "family": "metals on semiconductors and insulators", "design": {"substrate": "Cu2ZnGeS4", "film": "Al", "fit": 1}, "method": "One abrupt interface between two stoichiometric slabs in vacuum, at 0 K, with the film strained to the substrate. Indices are on the axes of each space group's standard setting. Each crystal was relaxed beforehand in r²SCAN+rVV10 in VASP. The learned potential PET-MAD ranked its faces and endings, and with D3 chose the arrangement, and but for magnetic metals and some other magnets set the film's thinning and inner displacements and each slab's far face, which DFT holds as they are. r²SCAN+rVV10 in our DFT code (PAW, 480 eV, dipole correction) relaxed up to 6 Å on each side of the interface, and the same atoms of each slab alone, for up to three pairs of endings. The values are those of the pair with the highest work of separation less the cost of its two cuts, which is the potential's less what the bare slabs gain in DFT. Band edges are those of the unstrained bulk crystals in HSE06, plus any spin–orbit shift from r²SCAN in VASP, lined up by the atoms' potentials in each slab's middle, and followed to the interface along any field there.", "check_against_measurements": {"summary": "The barriers were compared with published measurements on 249 pairs, whatever face was measured and with a pair's two barriers related by its measured gap, and were 0.45 eV off for electrons and 0.53 for holes (root mean square), with the largest misses on wide gaps. Their differences between two substrates under one metal beat predicting none, though for electrons only narrowly without the gaps of over 5 eV, but those between two metals on one substrate didn't: they were 0.44 eV off against 0.38, though 70% of those measured at 0.2 eV or more had the right sign. The works were compared with those of 62 pairs, mostly from liquid drops on ceramics or glass and then raised by 28% (the median by which the solid metals' calculated surface energies exceed their liquids' measured surface tensions), and were 0.76 J/m² too high on average, most of all on nitrides, SiC and diamond, and their differences were worse than predicting none (1.04 against 0.54 J/m²). The dipole is unchecked. Where two metals' barriers were calculated to differ by 0.65 eV or more, the measured difference was typically a third of that, so a ranking of metals is the calculation's, and may not hold in real contacts. The 25 electron barriers that were calculated at 0.6 eV or less, with 1.5 eV or more for holes, were 0.5 eV too low on average. About a fifth of the library was added after this comparison: most of its magnets, ordered alloys and semimetals, every crystal of over 24 atoms, and those with Pr, Nd or a noble gas. Eleven electron barriers with those metals, seven of them Cr's, were then 0.77 eV off, or 0.43 without Cr on BN, which was 2.2 eV too low. Three more were stopped unfinished.", "properties": {"electron barrier": {"bar": "missed, with an error in a change of substrate of 0.63 eV, against a bar of 0.40 and 1.31 for predicting no change", "least_change_taken_as_resolved": "0.65 eV"}, "hole barrier": {"bar": "missed, with an error in a change of substrate of 0.80 eV, against a bar of 0.40 and 1.71 for predicting no change", "least_change_taken_as_resolved": "0.8 eV"}}, "failed": {"a barrier's change between two metals on one substrate": "an error of 0.44 eV, against a bar of 0.40 and 0.38 for predicting no change", "work of separation": "an error in a change of 1.04 J/m², against a bar of 0.45 and 0.54 for predicting no change"}}, "known_limit": "Against measurements of liquid metals on crystals with a gap, this method's works of separation did worse than predicting no change. They are those of ideal, clean faces, and can be many times the measured ones, above all on diamond, SiC and nitrides. Our DFT code often warns that a k-mesh, which is shifted off Γ, lacks the crystal's symmetry. For 107 bulk crystals with that warning, the HSE06 gaps were within 0.1 eV of VASP's. Its effect on the slabs is untested.", "warnings": ["Nothing tests how far the two crystals would react in time, or whether this interface could be grown. Other faces, endings or oxygen contents can give very different values."], "caution": "Some of these results are doubtful; see the notes after them.", "substrate": {"formula": "Cu2ZnGeS4", "space_group": "I-42m", "lattice_lengths_A": [5.262, 5.262, 10.58], "face": "(103)", "cells_in_the_ending": 1, "outer_planes_before_relaxing": "S, Ge at 0.4 Å, S at 0.8 Å, Cu at 1.1 Å", "on_the_relaxed_bare_face": "each element's outermost atom lies at a depth of 0.0 Å for S, 0.9 Å for Ge, 1.6 Å for Cu and 1.8 Å for Zn", "hse06_gap_eV": 1.66, "r2scan_rvv10_gap_without_spin_orbit_coupling_eV": 0.8, "spin_orbit_coupling_included": true, "bare_ionisation_energy_eV": 5.91, "bare_electron_affinity_eV": 4.25}, "film": {"formula": "Al", "space_group": "Fm-3m", "lattice_lengths_A": [3.978, 3.978, 3.978], "face": "(111)", "cells_in_the_ending": 1, "outer_planes_before_relaxing": "Al, Al at 2.3 Å", "note": "The lattice lengths are the unstrained crystal's, and the bare levels the strained film's.", "bare_work_function_eV": 4.15}, "fit": "14 cells of Al(111) on 2 of Cu₂ZnGeS₄(103), with [11-2] along [3-1-1], in 100.0 Å² and 212 atoms; the film is strained by +4.1% and +0.2% in the plane and −1.5% along its normal", "values": {"electron_barrier_eV": 0.83, "hole_barrier_eV": 0.83, "work_of_separation_J_per_m2": 1.04, "shortest_distance_across_A": 2.27, "interface_dipole_eV": -0.92}, "standard_errors": {}, "definitions": {"electron_barrier_eV": "The substrate's conduction edge less the Fermi level.", "hole_barrier_eV": "The Fermi level less the substrate's valence edge.", "work_of_separation_J_per_m2": "The energy to part the interface into two relaxed slabs, with the film still strained.", "shortest_distance_across_A": "The shortest distance between an atom of the substrate and one of the film.", "interface_dipole_eV": "How far joining raises the film's levels against the substrate's, from where a common vacuum level puts them."}, "search": ["the learned potential PET-MAD, with D3's dispersion, relaxed 32 placings of 2 pairs of endings, and has a work of separation of 1.14 J/m² for this one", "Cu₂ZnGeS₄ ends, before relaxing and in one cell of its face, in S, Ge at 0.4 Å, S at 0.8 Å, Cu at 1.1 Å"], "other_endings": ["in the same DFT with Cu₂ZnGeS₄ ending in Cu, S at 0.4 Å, Zn at 0.7 Å, S at 1.1 Å, which ranks 0.15 J/m² behind: electron barrier 0.45 eV, hole barrier 1.21 eV, dipole −0.39 eV and work of separation 0.88 J/m², with a bare ionisation energy of 5.76 eV for Cu₂ZnGeS₄ and Al–Cu nearest across (its joined cell's furthest atom, of Al, moved 0.61 Å)"], "bonding": "shortest distance across 2.27 Å (Al–S, the film's atom first); contacts within 1.17 times their covalent radii and 0.7 Å of both atoms' shortest: Al–S 6.0 per nm² at 2.27–2.51 Å, Al–Cu 3.0 per nm² at 2.48–2.57 Å, Al–Ge 3.0 per nm² at 2.52–2.75 Å", "structure": {"cell_A": [[2.631, 9.502, 0.0], [-10.525, 0.0, 0.0], [0.0, 0.0, 50.4]], "symbols": "Cu S Zn S Cu S Ge S Cu S Zn S Cu S Ge S Cu S Zn S Cu S Ge S Cu S Zn S Cu S Ge S Cu S Zn S Cu S Ge S Cu S Zn S Cu S Ge S Cu S Zn S Cu S Ge S Cu S Zn S Cu S Ge S Cu S Zn S Cu S Ge S Cu S Zn S Cu S Ge S Cu S Zn S Cu S Ge S Cu S Zn S Cu S Ge S Cu S Zn S Cu S Ge S Cu S Zn S Cu S Ge S Cu S Zn S Cu S Ge S Cu S Zn S Cu S Ge S Al Al Al Al Al Al Al Al Al Al Al Al Al Al Al Al Al Al Al Al Al Al Al Al Al Al Al Al Al Al Al Al Al Al Al Al Al Al Al Al Al Al Al Al Al Al Al Al Al Al Al Al Al Al Al Al Al Al Al Al Al Al Al Al Al Al Al Al Al Al Al Al Al Al Al Al Al Al Al Al Al Al Al Al", "substrate_atoms": 128, "positions_from_the_learned_potential_A": [[-5.37, 6.23, 7.77], [-6.87, 4.85, 7.23], [-5.69, 3.01, 8.11], [-1.49, 1.15, 7.63], [-2.92, 9.33, 8.81], [-3.81, 7.2, 8.79], [-2.7, 5.25, 9.14], [-3.89, 3.37, 9.53], [-2.38, 1.55, 9.66], [-6.56, 9.35, 10.28], [-5.3, 7.43, 10.63], [-6.62, 5.52, 10.96], [-5.26, 3.73, 11.32], [-1.29, 1.89, 11.66], [-5.26, 0.1, 12.07], [-3.91, 7.79, 12.48], [-2.63, 5.94, 12.8], [-3.99, 4.15, 13.17], [-2.63, 2.28, 13.53], [-3.99, 0.4, 13.9], [-5.26, 8.12, 14.27], [-6.54, 6.27, 14.59], [-5.26, 4.46, 15.0], [-1.28, 2.66, 15.41], [-5.26, 0.81, 15.73], [-3.99, 8.52, 16.1], [-2.63, 6.65, 16.46], [-3.99, 4.78, 16.83], [-2.63, 2.99, 17.2], [-3.91, 1.14, 17.52], [-5.26, 8.84, 17.93], [-6.54, 7.03, 18.34], [-5.26, 5.18, 18.66], [-1.36, 3.39, 19.03], [-5.26, 1.52, 19.39], [-3.99, 9.15, 19.76], [-2.63, 7.36, 20.13], [-3.91, 5.51, 20.45], [-2.63, 3.7, 20.86], [-3.91, 1.9, 21.27], [-2.63, 0.05, 21.59], [-6.62, 7.77, 21.96], [-5.26, 5.89, 22.32], [-1.36, 4.02, 22.69], [-5.26, 2.23, 23.06], [-1.28, 0.38, 23.38], [-2.63, 8.08, 23.79], [-3.91, 6.27, 24.2], [-2.68, 4.38, 24.47], [-4.0, 2.6, 24.9], [-2.6, 0.74, 25.29], [-6.59, 8.41, 25.59], [-5.25, 6.62, 26.01], [-6.49, 4.73, 26.32], [-5.23, 2.91, 26.77], [-1.41, 1.16, 27.23], [-2.55, 8.72, 27.51], [-4.01, 7.04, 27.87], [-2.74, 5.11, 28.11], [-4.14, 3.34, 28.68], [-3.31, 1.66, 30.0], [-6.62, 9.1, 29.28], [-4.84, 7.67, 29.93], [-7.13, 5.12, 30.23], [-0.11, 6.23, 7.77], [-1.61, 4.85, 7.23], [-0.43, 3.01, 8.11], [-6.76, 1.15, 7.63], [2.34, 9.33, 8.81], [1.46, 7.2, 8.79], [-7.96, 5.25, 9.14], [-9.15, 3.37, 9.53], [-7.65, 1.55, 9.66], [-1.29, 9.35, 10.28], [-0.04, 7.43, 10.63], [-1.36, 5.52, 10.96], [0.0, 3.73, 11.32], [-6.56, 1.89, 11.66], [0.0, 0.1, 12.07], [1.36, 7.79, 12.48], [-7.89, 5.94, 12.8], [-9.25, 4.15, 13.17], [-7.89, 2.28, 13.53], [-9.25, 0.4, 13.9], [0.0, 8.12, 14.27], [-1.28, 6.27, 14.59], [0.0, 4.46, 15.0], [-6.54, 2.66, 15.41], [0.0, 0.81, 15.73], [1.28, 8.52, 16.1], [-7.89, 6.65, 16.46], [1.28, 4.78, 16.83], [-7.89, 2.99, 17.2], [-9.17, 1.14, 17.52], [0.0, 8.84, 17.93], [-1.28, 7.03, 18.34], [0.0, 5.18, 18.66], [-6.62, 3.39, 19.03], [0.0, 1.52, 19.39], [1.28, 9.15, 19.76], [-7.89, 7.36, 20.13], [1.36, 5.51, 20.45], [-7.89, 3.7, 20.86], [-9.17, 1.9, 21.27], [-7.89, 0.05, 21.59], [-1.36, 7.77, 21.96], [0.0, 5.89, 22.32], [-6.62, 4.02, 22.69], [0.0, 2.23, 23.06], [-6.54, 0.38, 23.38], [-7.89, 8.08, 23.79], [1.36, 6.27, 24.2], [-7.89, 4.41, 24.54], [-9.27, 2.63, 24.91], [-7.88, 0.79, 25.25], [-1.35, 8.38, 25.61], [-0.07, 6.54, 25.93], [-1.34, 4.72, 26.26], [-0.1, 2.89, 26.71], [-6.48, 1.07, 27.14], [-7.87, 8.92, 27.4], [1.43, 7.0, 27.56], [-8.05, 4.97, 27.99], [-9.41, 3.2, 28.55], [-8.2, 1.36, 28.48], [-1.24, 8.99, 29.35], [0.39, 7.34, 29.51], [-0.98, 5.5, 29.6], [-8.18, 0.52, 43.17], [-9.37, 1.65, 40.89], [-7.77, 2.1, 38.63], [-8.21, 0.52, 36.37], [-9.43, 1.63, 34.14], [-7.79, 2.07, 31.93], [-0.47, 1.2, 43.17], [-1.67, 2.33, 40.89], [-0.06, 2.78, 38.63], [-0.5, 1.2, 36.37], [-1.7, 2.31, 34.1], [-0.02, 2.72, 31.85], [-3.29, 1.88, 43.17], [-4.49, 3.01, 40.89], [-2.88, 3.46, 38.63], [-3.32, 1.88, 36.37], [-4.48, 3.0, 34.14], [-2.89, 3.4, 31.79], [-4.79, 7.31, 43.17], [-5.99, 8.44, 40.89], [-4.39, 8.89, 38.63], [-4.83, 7.31, 36.37], [-6.04, 8.46, 34.05], [-4.24, 9.07, 31.9], [-7.61, 7.99, 43.17], [1.72, 9.12, 40.89], [-9.84, 0.07, 38.63], [-7.65, 7.98, 36.37], [1.7, 9.11, 34.15], [-9.79, 0.03, 31.56], [0.09, 8.67, 43.17], [-3.74, 0.3, 40.89], [-2.13, 0.74, 38.63], [0.06, 8.66, 36.37], [-3.76, 0.26, 34.08], [-1.99, 0.75, 31.88], [-2.73, 9.35, 43.17], [-6.55, 0.97, 40.89], [-4.95, 1.42, 38.63], [-2.76, 9.34, 36.37], [-6.6, 1.0, 34.19], [-4.98, 1.49, 31.92], [-6.86, 5.27, 43.17], [-8.06, 6.4, 40.89], [-6.45, 6.85, 38.63], [-6.89, 5.27, 36.37], [-8.11, 6.38, 34.09], [-6.52, 6.83, 31.8], [0.84, 5.95, 43.17], [-0.35, 7.08, 40.89], [1.25, 7.53, 38.63], [0.81, 5.95, 36.37], [-0.42, 7.08, 34.06], [1.27, 7.57, 31.88], [-1.98, 6.63, 43.17], [-3.17, 7.76, 40.89], [-1.57, 8.21, 38.63], [-2.01, 6.63, 36.37], [-3.23, 7.75, 34.09], [-1.63, 8.29, 31.69], [-6.11, 2.56, 43.17], [-7.31, 3.69, 40.89], [-5.7, 4.14, 38.63], [-6.14, 2.55, 36.37], [-7.32, 3.7, 34.09], [-5.69, 4.05, 31.77], [-8.93, 3.24, 43.17], [0.4, 4.37, 40.89], [-8.52, 4.82, 38.63], [-8.96, 3.23, 36.37], [0.3, 4.34, 34.18], [-8.69, 4.72, 31.92], [-1.22, 3.92, 43.17], [-2.42, 5.05, 40.89], [-0.82, 5.5, 38.63], [-1.26, 3.91, 36.37], [-2.48, 5.04, 34.13], [-0.9, 5.42, 31.88], [-4.04, 4.6, 43.17], [-5.24, 5.72, 40.89], [-3.64, 6.17, 38.63], [-4.07, 4.59, 36.37], [-5.32, 5.71, 34.05], [-3.66, 6.09, 31.86]], "relaxed_positions_A": [[-5.37, 6.23, 7.77], [-6.87, 4.85, 7.23], [-5.69, 3.01, 8.11], [-1.49, 1.15, 7.63], [-2.92, 9.33, 8.81], [-3.81, 7.2, 8.79], [-2.7, 5.25, 9.14], [-3.89, 3.37, 9.53], [-2.38, 1.55, 9.66], [-6.56, 9.35, 10.28], [-5.3, 7.43, 10.63], [-6.62, 5.52, 10.96], [-5.26, 3.73, 11.32], [-1.29, 1.89, 11.66], [-5.26, 0.1, 12.07], [-3.91, 7.79, 12.48], [-2.63, 5.94, 12.8], [-3.99, 4.15, 13.17], [-2.63, 2.28, 13.53], [-3.99, 0.4, 13.9], [-5.26, 8.12, 14.27], [-6.54, 6.27, 14.59], [-5.26, 4.46, 15.0], [-1.28, 2.66, 15.41], [-5.26, 0.81, 15.73], [-3.99, 8.52, 16.1], [-2.63, 6.65, 16.46], [-3.99, 4.78, 16.83], [-2.63, 2.99, 17.2], [-3.91, 1.14, 17.52], [-5.26, 8.84, 17.93], [-6.54, 7.03, 18.34], [-5.26, 5.18, 18.66], [-1.36, 3.39, 19.03], [-5.26, 1.52, 19.39], [-3.99, 9.15, 19.76], [-2.63, 7.36, 20.13], [-3.91, 5.51, 20.45], [-2.63, 3.7, 20.86], [-3.91, 1.9, 21.27], [-2.63, 0.05, 21.59], [-6.62, 7.77, 21.96], [-5.26, 5.89, 22.32], [-1.36, 4.02, 22.69], [-5.26, 2.23, 23.06], [-1.28, 0.38, 23.38], [-2.63, 8.08, 23.79], [-3.91, 6.27, 24.2], [-2.67, 4.39, 24.49], [-3.99, 2.6, 24.9], [-2.59, 0.75, 25.29], [-6.59, 8.42, 25.59], [-5.28, 6.61, 25.98], [-6.5, 4.72, 26.32], [-5.22, 2.91, 26.76], [-1.39, 1.17, 27.22], [-2.54, 8.72, 27.51], [-3.99, 7.01, 27.8], [-2.71, 5.1, 28.1], [-4.13, 3.35, 28.68], [-3.35, 1.66, 30.0], [-6.6, 9.03, 29.26], [-4.67, 7.73, 29.88], [-7.1, 5.22, 30.28], [-0.11, 6.23, 7.77], [-1.61, 4.85, 7.23], [-0.43, 3.01, 8.11], [-6.76, 1.15, 7.63], [2.34, 9.33, 8.81], [1.46, 7.2, 8.79], [-7.96, 5.25, 9.14], [-9.15, 3.37, 9.53], [-7.65, 1.55, 9.66], [-1.29, 9.35, 10.28], [-0.04, 7.43, 10.63], [-1.36, 5.52, 10.96], [0.0, 3.73, 11.32], [-6.56, 1.89, 11.66], [0.0, 0.1, 12.07], [1.36, 7.79, 12.48], [-7.89, 5.94, 12.8], [-9.25, 4.15, 13.17], [-7.89, 2.28, 13.53], [-9.25, 0.4, 13.9], [0.0, 8.12, 14.27], [-1.28, 6.27, 14.59], [0.0, 4.46, 15.0], [-6.54, 2.66, 15.41], [0.0, 0.81, 15.73], [1.28, 8.52, 16.1], [-7.89, 6.65, 16.46], [1.28, 4.78, 16.83], [-7.89, 2.99, 17.2], [-9.17, 1.14, 17.52], [0.0, 8.84, 17.93], [-1.28, 7.03, 18.34], [0.0, 5.18, 18.66], [-6.62, 3.39, 19.03], [0.0, 1.52, 19.39], [1.28, 9.15, 19.76], [-7.89, 7.36, 20.13], [1.36, 5.51, 20.45], [-7.89, 3.7, 20.86], [-9.17, 1.9, 21.27], [-7.89, 0.05, 21.59], [-1.36, 7.77, 21.96], [0.0, 5.89, 22.32], [-6.62, 4.02, 22.69], [0.0, 2.23, 23.06], [-6.54, 0.38, 23.38], [-7.89, 8.08, 23.79], [1.36, 6.27, 24.2], [-7.89, 4.41, 24.53], [-9.26, 2.63, 24.9], [-7.87, 0.79, 25.26], [-1.34, 8.39, 25.61], [-0.06, 6.56, 25.94], [-1.31, 4.72, 26.26], [-0.08, 2.89, 26.71], [-6.49, 1.07, 27.15], [-7.88, 8.91, 27.39], [1.43, 6.99, 27.58], [-8.03, 4.97, 28.02], [-9.39, 3.2, 28.56], [-8.23, 1.33, 28.48], [-1.2, 9.01, 29.31], [0.41, 7.35, 29.53], [-0.99, 5.54, 29.64], [-8.21, 0.51, 43.3], [-9.41, 1.64, 41.01], [-7.8, 2.09, 38.75], [-8.24, 0.5, 36.49], [-9.45, 1.62, 34.21], [-7.82, 2.11, 31.94], [-0.5, 1.19, 43.3], [-1.7, 2.32, 41.01], [-0.1, 2.76, 38.75], [-0.54, 1.18, 36.49], [-1.72, 2.3, 34.19], [-0.05, 2.72, 31.9], [-3.32, 1.86, 43.3], [-4.52, 2.99, 41.01], [-2.92, 3.44, 38.75], [-3.36, 1.86, 36.49], [-4.49, 2.98, 34.21], [-2.9, 3.4, 31.84], [-4.83, 7.29, 43.3], [-6.02, 8.42, 41.01], [-4.42, 8.87, 38.75], [-4.86, 7.29, 36.49], [-6.05, 8.46, 34.18], [-4.3, 9.08, 31.97], [-7.65, 7.97, 43.3], [1.68, 9.1, 41.01], [-9.87, 0.05, 38.75], [-7.68, 7.97, 36.49], [1.69, 9.11, 34.21], [-9.81, 0.07, 31.51], [0.06, 8.65, 43.3], [-3.77, 0.28, 41.01], [-2.16, 0.73, 38.75], [0.03, 8.65, 36.49], [-3.8, 0.26, 34.17], [-2.04, 0.77, 31.9], [-2.76, 9.33, 43.3], [-6.59, 0.96, 41.01], [-4.98, 1.41, 38.75], [-2.79, 9.33, 36.49], [-6.61, 1.0, 34.26], [-5.0, 1.5, 31.94], [-6.89, 5.26, 43.3], [-8.09, 6.39, 41.01], [-6.49, 6.84, 38.75], [-6.93, 5.25, 36.49], [-8.13, 6.38, 34.15], [-6.49, 6.91, 31.87], [0.81, 5.94, 43.3], [-0.38, 7.07, 41.01], [1.22, 7.52, 38.75], [0.78, 5.93, 36.49], [-0.44, 7.07, 34.14], [1.25, 7.58, 31.93], [-2.01, 6.62, 43.3], [-3.2, 7.75, 41.01], [-1.6, 8.19, 38.75], [-2.04, 6.61, 36.49], [-3.25, 7.75, 34.17], [-1.68, 8.31, 31.67], [-6.14, 2.54, 43.3], [-7.34, 3.67, 41.01], [-5.74, 4.12, 38.75], [-6.17, 2.54, 36.49], [-7.36, 3.69, 34.16], [-5.68, 4.07, 31.81], [-8.96, 3.22, 43.3], [0.37, 4.35, 41.01], [-8.55, 4.8, 38.75], [-8.99, 3.22, 36.49], [0.32, 4.32, 34.25], [-8.71, 4.75, 31.93], [-1.26, 3.9, 43.3], [-2.45, 5.03, 41.01], [-0.85, 5.48, 38.75], [-1.29, 3.9, 36.49], [-2.48, 5.02, 34.18], [-0.92, 5.43, 31.9], [-4.08, 4.58, 43.3], [-5.27, 5.71, 41.01], [-3.67, 6.16, 38.75], [-4.11, 4.57, 36.49], [-5.34, 5.71, 34.13], [-3.72, 6.11, 31.89]], "largest_force_eV_per_A": 0.022}, "notes_on_the_results": {"warnings": ["The joined cell has rearranged, moving an atom of Cu in Cu₂ZnGeS₄ by 1.3 Å, and another search could end elsewhere.", "The crystals have begun to react or mix, and the values include that. These atoms have lost at least half of their shortest bonds to their own crystal, and are bonded to the other: 1 S of Cu₂ZnGeS₄ (from Ge to Al)."]}, "run_times": ["structure search with the learned potential PET-MAD and D3 (212 atoms): 523 s on 16 vCPUs (AMD EPYC).", "r²SCAN+rVV10 potentials and edges of a bulk crystal in our DFT code (8 atoms): 7 s on 16 vCPUs (AMD EPYC).", "HSE06 band edges of a bulk crystal in our DFT code (8 atoms): 18 s on 16 vCPUs (AMD EPYC).", "r²SCAN+rVV10 relaxation of a slab in our DFT code, 5 runs (84 to 212 atoms): 26 to 416 s each on 16 vCPUs (AMD EPYC, Intel Xeon).", "r²SCAN+rVV10 single point of a slab in our DFT code, 2 runs (212 atoms): 303 to 328 s each on 60 vCPUs (Intel Xeon).", "r²SCAN+rVV10 single point of a slab in our DFT code, 3 runs (84 to 128 atoms): 56 to 218 s each on 16 vCPUs (AMD EPYC, Intel Xeon)."]}